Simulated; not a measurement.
{"formula": "MnInCr4S8", "space_group": "F-43m", "property": "phonon spectrum", "method": {"name": "harmonic phonons by finite displacements in r²SCAN", "program": "The DFT code for the forces and phonopy 4.13 for the interpolation, with our own scripts for the force constants and sums", "known_error": "In our tests on crystals that r²SCAN makes magnetic metals, the highest optical frequency at Γ, without any longitudinal shift, was typically 4% from the measured one and at worst 19% (12 crystals), but it gave a stable ferromagnet (hcp Co) a large imaginary mode in two programs."}, "notes": ["The force constants are from frozen waves at 3 distinct wavevectors, on a superlattice that is at least 14 Å across.", "The electrons are smeared by 0.15 eV, which weakens any anomaly that comes from the Fermi surface.", "The sums over the modes are given whether or not the crystal survives to each temperature, and leave out anharmonicity, thermal expansion, the electrons' part and the spins' part.", "The forces are those of its calculated ferrimagnetic order at 0 K.", "The k-points can move a metal's low modes far: in our tests a denser mesh raised one by half in one metal, and made a large imaginary one real in another.", "An instability that the Fermi surface causes between the calculated wavevectors could be missed, as could a weak one to a uniform strain.", "The Debye temperature is that of a Debye spectrum with the same mean frequency, and can lie far from the usual one, which rests on the sound waves.", "The dispersion's lines are in the reciprocal axes of the conventional cell, and run from Γ up to the wave that doubles the primitive cell. A point with * is interpolated, which is least sure for the lowest branches, and can make a real mode imaginary.", "The remaining notes are on the crystal's structure and ground state.", "Without a U, r²SCAN can turn an insulating sulfide or selenide with moments into a metal, as r²SCAN did GaV₄S₈ in our tests, though most such metals had no gap in HSE06 either.", "r²SCAN can give a metal moments that are too large, or that the real one lacks, and can choose the wrong order."], "values": {"has_imaginary_modes": false, "highest_frequency_cm-1": 377, "optical_frequencies_at_gamma_cm-1": [98, 98, 98, 130, 130, 130, 131, 131, 131, 184, 184, 214, 214, 214, 236, 236, 240, 240, 240, 261, 261, 261, 273, 285, 285, 285, 290, 290, 306, 306, 306, 330, 330, 330, 356, 359, 359, 359, 369], "frequencies_at_zone_boundary_cm-1": {"L": [63, 63, 83, 83, 107, 121, 121, 122, 139, 159, 162, 162, 170, 180, 180, 211, 211, 229, 232, 232, 236, 252, 252, 259, 259, 274, 274, 275, 287, 290, 290, 304, 306, 306, 327, 336, 336, 347, 347, 348, 368, 374], "X": [78, 78, 93, 93, 108, 124, 124, 141, 144, 155, 162, 162, 169, 171, 188, 188, 201, 216, 232, 238, 256, 256, 265, 267, 267, 269, 279, 279, 283, 285, 302, 306, 306, 312, 334, 336, 336, 348, 351, 351, 353, 377]}, "dispersion_cm-1": {"(ζ, 0, 0)": {"ζ = 0": [0, 0, 0, 98, 98, 98, 130, 130, 130, 131, 131, 131, 184, 184, 214, 214, 214, 236, 236, 240, 240, 240, 261, 261, 261, 273, 285, 285, 285, 289, 289, 306, 306, 306, 330, 330, 330, 356, 359, 359, 359, 369], "ζ = 1/2*": [51, 51, 84, 98, 98, 104, 124, 124, 134, 141, 144, 144, 176, 188, 209, 209, 222, 223, 232, 236, 239, 239, 249, 265, 265, 283, 283, 283, 284, 287, 288, 305, 305, 309, 329, 332, 332, 348, 355, 355, 363, 372], "ζ = 1": [78, 78, 93, 93, 108, 124, 124, 141, 144, 155, 162, 162, 169, 171, 188, 188, 201, 216, 232, 238, 256, 256, 265, 267, 267, 269, 279, 279, 283, 285, 302, 306, 306, 312, 334, 336, 336, 348, 351, 351, 353, 377]}, "(ζ, ζ, 0)": {"ζ = 0": [0, 0, 0, 98, 98, 98, 130, 130, 130, 131, 131, 131, 184, 184, 214, 214, 214, 236, 236, 240, 240, 240, 261, 261, 261, 273, 285, 285, 285, 289, 289, 306, 306, 306, 330, 330, 330, 356, 359, 359, 359, 369], "ζ = 1/2*": [59, 73, 89, 97, 102, 118, 119, 132, 132, 138, 145, 166, 175, 190, 195, 205, 208, 222, 230, 235, 242, 252, 254, 257, 263, 275, 278, 281, 284, 288, 291, 305, 306, 308, 327, 335, 337, 347, 348, 351, 365, 374], "ζ = 1": [78, 78, 93, 93, 108, 124, 124, 141, 144, 155, 162, 162, 169, 171, 188, 188, 201, 216, 232, 238, 256, 256, 265, 267, 267, 269, 279, 279, 283, 285, 302, 306, 306, 312, 334, 336, 336, 348, 351, 351, 353, 377]}, "(ζ, ζ, ζ)": {"ζ = 0": [0, 0, 0, 98, 98, 98, 130, 130, 130, 131, 131, 131, 184, 184, 214, 214, 214, 236, 236, 240, 240, 240, 261, 261, 261, 273, 285, 285, 285, 289, 289, 306, 306, 306, 330, 330, 330, 356, 359, 359, 359, 369], "ζ = 1/4*": [38, 38, 80, 95, 95, 107, 122, 122, 126, 138, 146, 146, 184, 184, 215, 215, 216, 221, 233, 233, 245, 245, 247, 260, 260, 281, 282, 282, 282, 289, 289, 305, 305, 306, 327, 332, 332, 351, 354, 354, 366, 371], "ζ = 1/2": [63, 63, 83, 83, 107, 121, 121, 122, 139, 159, 162, 162, 170, 180, 180, 211, 211, 229, 232, 232, 236, 252, 252, 259, 259, 274, 274, 275, 287, 290, 290, 304, 306, 306, 327, 336, 336, 347, 347, 348, 368, 374]}}, "density_of_states": {"bin_width_cm-1": 20, "percent_of_modes": [0, 0, 1, 3, 6, 3, 9, 5, 4, 5, 5, 7, 7, 10, 9, 7, 7, 8, 4]}, "mean_frequency_cm-1": 231, "mean_frequency_by_element_cm-1": {"Mn": 167, "In": 126, "Cr": 221, "S": 257}, "debye_temperature_of_the_mean_frequency_K": 443, "widest_gap_cm-1": 15, "branch_groups": [{"branches": 34, "range_cm-1": [0, 312], "kinetic_energy_percent": {"S": 52, "Cr": 32}}, {"branches": 8, "range_cm-1": [327, 377], "kinetic_energy_percent": {"S": 81, "Cr": 14}}], "zero_point_energy_meV_per_atom": 43.0, "vibrational_free_energy_meV_per_atom": {"50 K": 43, "100 K": 41, "200 K": 28, "298 K": 5, "600 K": -105, "1000 K": -309}, "vibrational_entropy_J_per_K_mol_atoms": {"50 K": 1.7, "100 K": 6.7, "200 K": 17.7, "298 K": 26.1, "600 K": 42.5, "1000 K": 55.0}, "isochoric_heat_capacity_J_per_K_mol_atoms": {"50 K": 3.9, "100 K": 11.4, "200 K": 19.6, "298 K": 22.3, "600 K": 24.2, "1000 K": 24.7}, "isochoric_specific_heat_at_298_K_J_per_g_K": 0.491, "mean_on_site_force_constant_N_per_m": {"Mn": 105, "In": 148, "Cr": 171, "S": 137}, "rms_displacement_along_one_axis_at_298_K_Å": {"Mn": 0.091, "In": 0.089, "Cr": 0.081, "S": 0.086}, "rms_displacement_along_one_axis_at_0_K_Å": {"Mn": 0.047, "In": 0.039, "Cr": 0.043, "S": 0.049}}, "structure": {"cell": {"a": 10.21}, "sites": [["Mn", "4a", 0, 0, 0], ["In", "4c", 0.25, 0.25, 0.25], ["Cr", "16e", 0.6283, 0.6283, 0.6283], ["S", "16e", 0.3897, 0.3897, 0.3897], ["S", "16e", 0.8645, 0.8645, 0.8645]], "relaxed_in": "r²SCAN", "starting_structure": "a guess, made by putting other elements into another crystal's structure, and relaxing or resizing it with learned potentials"}, "ground_state": {"method": "r²SCAN", "program": "dft", "energy_above_hull_meV_per_atom": 11, "magnetic_order": "ferrimagnetic"}, "notes_on_the_results": {"notes": ["The zone's boundary is listed only where a wave doubles the cell. The softest mode there has 38% of its kinetic energy on S, 31% on Cr and 27% on In, and moves the atoms mostly across the wavevector.", "The remaining notes are on the crystal's structure and ground state.", "The ground state's Fermi level lies about 0.8 eV above a gap of about 0.7 eV, with 1 electron between them for every 14 atoms."]}, "run_times": {"this_property": ["r²SCAN single point (14 atoms, 6×6×6 k-mesh, spin-polarised): 42 s on 4 vCPUs (AMD EPYC).", "r²SCAN single point, 24 runs (spin-polarised): from 38 s (14 atoms, 6×6×6 k-mesh) to 2.3 min (28 atoms, 108 k-points) on 16 vCPUs (AMD EPYC), summing to 39 min.", "phonopy, phonon spectrum and thermal properties from given force constants (14 atoms): 1 s on 4 vCPUs (AMD EPYC).", "phonopy, phonon density of states from given force constants (14 atoms): 2 s on 4 vCPUs (AMD EPYC).", "phonopy, phonon dispersion from given force constants (14 atoms): 1 s on 4 vCPUs (AMD EPYC).", "Together these used 10 vCPU-hours."]}}